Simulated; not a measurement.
{"formula": "La3BiSn4O14", "space_group": "R-3m", "property": "infrared spectrum", "method": {"name": "r²SCAN, from the harmonic vibrations at Γ and the Born charges", "program": "dft", "known_error": "In our tests of r²SCAN on 200 measured infrared and Raman lines of 41 crystals, half of the frequencies were within 1.6% and nine in ten within 7%, soft ones worst, but no intensity was compared with a measurement."}, "notes": ["By symmetry, the optical modes are 5A1g + 7Eg, seen in Raman spectra alone; 10A2u + 14Eu, seen in infrared spectra alone; and 4A1u + 2A2g, seen in neither.", "Only a few kinds of bond are examined in naming a mode's motion, so it may also stretch others.", "The lines are at their harmonic, transverse frequencies, and a negative one is imaginary. Stability away from Γ wasn't calculated. Intensities are areas, averaged over directions and for a mole of the formula as it's written. A relative one has the largest as 100, and is null where symmetry forbids the line. Brackets give the direction of the field that is absorbed. Only the main shares of the kinetic energy are given.", "The values leave out spin–orbit coupling."], "caution": "Some of these results are doubtful; see the notes after them.", "values": {"infrared_active_lines": 24, "strongest_line_cm-1": null, "as_calculated_for_the_unstable_structure": {"strongest_line_cm-1": 340, "its_intensity_km_per_mol": 5169, "total_intensity_km_per_mol": 18866, "highest_polar_longitudinal_frequency_cm-1": 652, "lines": [{"frequency_cm-1": -66, "symmetry": "Eu (⊥ c)", "relative_intensity": 14, "raman_active": false, "kinetic_energy": "Bi 66%"}, {"frequency_cm-1": 70, "symmetry": "A1u", "relative_intensity": null, "raman_active": false, "kinetic_energy": "La 97%"}, {"frequency_cm-1": 92, "symmetry": "Eu (⊥ c)", "relative_intensity": 3, "raman_active": false, "kinetic_energy": "La 72%, Sn 19%"}, {"frequency_cm-1": 98, "symmetry": "Eu (⊥ c)", "relative_intensity": 5, "raman_active": false, "kinetic_energy": "La 54%, Sn 31%"}, {"frequency_cm-1": 103, "symmetry": "A2u (∥ c)", "relative_intensity": 2, "raman_active": false, "kinetic_energy": "Sn 40%, Bi 40%"}, {"frequency_cm-1": 130, "symmetry": "A2u (∥ c)", "relative_intensity": 2, "raman_active": false, "kinetic_energy": "La 55%, Bi 27%, Sn 16%"}, {"frequency_cm-1": 133, "symmetry": "Eu (⊥ c)", "relative_intensity": 6, "raman_active": false, "kinetic_energy": "La 73%"}, {"frequency_cm-1": 151, "symmetry": "Eu (⊥ c)", "relative_intensity": 0, "raman_active": false, "kinetic_energy": "Sn 73%, O 16%"}, {"frequency_cm-1": 154, "symmetry": "A1u", "relative_intensity": null, "raman_active": false, "kinetic_energy": "Sn 88%"}, {"frequency_cm-1": 181, "symmetry": "Eu (⊥ c)", "relative_intensity": 8, "raman_active": false, "kinetic_energy": "Sn 51%, O 32%, La 17%"}, {"frequency_cm-1": 203, "symmetry": "A2u (∥ c)", "relative_intensity": 26, "raman_active": false, "kinetic_energy": "Sn 52%, O 39%"}, {"frequency_cm-1": 205, "symmetry": "Eu (⊥ c)", "relative_intensity": 27, "raman_active": false, "kinetic_energy": "Sn 51%, O 35%"}, {"frequency_cm-1": 217, "symmetry": "Eg", "relative_intensity": null, "raman_active": true, "kinetic_energy": "O 100%"}, {"frequency_cm-1": 228, "symmetry": "A2u (∥ c)", "relative_intensity": 27, "raman_active": false, "kinetic_energy": "O 79%"}, {"frequency_cm-1": 243, "symmetry": "A2g", "relative_intensity": null, "raman_active": false, "kinetic_energy": "O 100%"}, {"frequency_cm-1": 249, "symmetry": "A2u (∥ c)", "relative_intensity": 6, "raman_active": false, "kinetic_energy": "Sn 65%, La 23%"}, {"frequency_cm-1": 253, "symmetry": "Eu (⊥ c)", "relative_intensity": 0, "raman_active": false, "kinetic_energy": "O 77%, Sn 19%"}, {"frequency_cm-1": 269, "symmetry": "A2u (∥ c)", "relative_intensity": 1, "raman_active": false, "kinetic_energy": "La 59%, Sn 30%"}, {"frequency_cm-1": 276, "symmetry": "A1u", "relative_intensity": null, "raman_active": false, "kinetic_energy": "O 94%"}, {"frequency_cm-1": 289, "symmetry": "Eg", "relative_intensity": null, "raman_active": true, "kinetic_energy": "O 100%"}, {"frequency_cm-1": 298, "symmetry": "A1g", "relative_intensity": null, "raman_active": true, "kinetic_energy": "O 100%"}, {"frequency_cm-1": 306, "symmetry": "A2u (∥ c)", "relative_intensity": 0, "raman_active": false, "kinetic_energy": "O 81%"}, {"frequency_cm-1": 318, "symmetry": "Eu (⊥ c)", "relative_intensity": 31, "raman_active": false, "kinetic_energy": "O 68%, Sn 26%"}, {"frequency_cm-1": 325, "symmetry": "Eg", "relative_intensity": null, "raman_active": true, "kinetic_energy": "O 100%"}, {"frequency_cm-1": 340, "symmetry": "Eu (⊥ c)", "relative_intensity": 100, "raman_active": false, "kinetic_energy": "O 82%"}, {"frequency_cm-1": 365, "symmetry": "A2u (∥ c)", "relative_intensity": 38, "raman_active": false, "kinetic_energy": "O 68%, Sn 31%", "motion": "stretches Sn–O"}, {"frequency_cm-1": 367, "symmetry": "Eu (⊥ c)", "relative_intensity": 3, "raman_active": false, "kinetic_energy": "O 68%, Sn 27%"}, {"frequency_cm-1": 377, "symmetry": "Eu (⊥ c)", "relative_intensity": 7, "raman_active": false, "kinetic_energy": "O 74%, Sn 24%"}, {"frequency_cm-1": 387, "symmetry": "A1g", "relative_intensity": null, "raman_active": true, "kinetic_energy": "O 100%"}, {"frequency_cm-1": 390, "symmetry": "Eg", "relative_intensity": null, "raman_active": true, "kinetic_energy": "O 100%"}, {"frequency_cm-1": 448, "symmetry": "A2u (∥ c)", "relative_intensity": 0, "raman_active": false, "kinetic_energy": "O 98%"}, {"frequency_cm-1": 479, "symmetry": "A1g", "relative_intensity": null, "raman_active": true, "kinetic_energy": "O 100%"}, {"frequency_cm-1": 500, "symmetry": "Eg", "relative_intensity": null, "raman_active": true, "kinetic_energy": "O 100%", "motion": "stretches Sn–O"}, {"frequency_cm-1": 501, "symmetry": "A2g", "relative_intensity": null, "raman_active": false, "kinetic_energy": "O 100%", "motion": "stretches Sn–O"}, {"frequency_cm-1": 502, "symmetry": "A1g", "relative_intensity": null, "raman_active": true, "kinetic_energy": "O 100%"}, {"frequency_cm-1": 514, "symmetry": "Eg", "relative_intensity": null, "raman_active": true, "kinetic_energy": "O 100%"}, {"frequency_cm-1": 572, "symmetry": "A2u (∥ c)", "relative_intensity": 21, "raman_active": false, "kinetic_energy": "O 95%", "motion": "stretches Sn–O"}, {"frequency_cm-1": 574, "symmetry": "Eu (⊥ c)", "relative_intensity": 39, "raman_active": false, "kinetic_energy": "O 95%", "motion": "stretches Sn–O"}, {"frequency_cm-1": 644, "symmetry": "Eu (⊥ c)", "relative_intensity": 0, "raman_active": false, "kinetic_energy": "O 95%", "motion": "stretches Sn–O"}, {"frequency_cm-1": 646, "symmetry": "A1u", "relative_intensity": null, "raman_active": false, "kinetic_energy": "O 96%", "motion": "stretches Sn–O"}, {"frequency_cm-1": 693, "symmetry": "A1g", "relative_intensity": null, "raman_active": true, "kinetic_energy": "O 100%", "motion": "stretches Sn–O"}, {"frequency_cm-1": 694, "symmetry": "Eg", "relative_intensity": null, "raman_active": true, "kinetic_energy": "O 100%", "motion": "stretches Sn–O"}]}}, "structure": {"cell": {"a": 7.58, "c": 18.472}, "sites": [["La", "9d", 0.5, 0, 0.5], ["Bi", "3a", 0, 0, 0], ["Sn", "3b", 0, 0, 0.5], ["Sn", "9e", 0.5, 0, 0], ["O", "6c", 0, 0, 0.1237], ["O", "18h", 0.1369, 0.8631, 0.4435], ["O", "18h", 0.1366, 0.8634, 0.6931]], "relaxed_in": "r²SCAN", "starting_structure": "a guess, made by putting other elements into another crystal's structure, and relaxing or resizing it with learned potentials"}, "ground_state": {"method": "r²SCAN", "program": "dft", "energy_above_hull_meV_per_atom": 2, "magnetic_order": "none"}, "notes_on_the_results": {"notes": ["No line or strength counts as a value, since the structure is unstable.", "The Born charges, as means over directions and each element's atoms, are 4.14 for La, 4.89 for Bi, 4.25 for Sn and −2.45 for O. A line's dipole needn't follow from the mean Born charges, since their principal values run from −3.42 to −2.07 for O.", "An imaginary frequency means that in r²SCAN the crystal would distort along that vibration. Moving the atoms along the vibration at 66i cm⁻¹ would lower the space group to Cm or C2, or further, depending on how its components are combined.", "The remaining notes are on the crystal's structure and ground state.", "Without spin–orbit coupling, a wide gap in r²SCAN of an oxide of Bi is typically within about 10% of the measured edge of absorption."]}, "run_times": {"this_property": ["r²SCAN DFPT Γ-point phonons, permittivity and Born charges with their ground state (22 atoms, 3×3×3 k-mesh, further k-points of its own for the field's response): 36 s on 16 vCPUs (AMD EPYC)."]}}